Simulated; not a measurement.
{"formula": "CeEuOS2", "space_group": "P4/nmm", "property": "band gap", "method": {"name": "HSE06, without phonons or spin–orbit coupling", "program": "dft", "known_error": "In our tests HSE06 and r²SCAN disagreed on which magnets are half-metals, as on Co₂MnSi and Co₂FeSi, and we have no test of one spin's gap against measurement."}, "notes": ["HSE06 exaggerates a metal's splitting of the spins, and can make a half-metal of one that really has no such gap, or no moments.", "The calculation keeps the crystal's symmetry, so it could miss a gap that needs orbitals or charges to order, or atoms to pair.", "The remaining notes are on the crystal's structure and ground state.", "r²SCAN leaves the 4f electron of trivalent Ce at the Fermi level, which can make an insulator a metal. A partly filled 4f shell has several states in r²SCAN, and a calculation can end in one that is up to 0.1 eV per atom above the lowest. r²SCAN can make the volume of a compound of divalent Eu 5% too small.", "r²SCAN can give a metal moments that are too large, or that the real one lacks, and can choose the wrong order."], "caution": "The crystal's structure or ground state is in some doubt; see the notes after the results.", "values": {"band_gap_eV": 0.0, "gap_of_one_spin_eV": 2.72}, "structure": {"origin_choice": 2, "cell": {"a": 3.953, "c": 13.858}, "sites": [["Ce", "2c", 0.25, 0.25, 0.0906], ["Eu", "2c", 0.25, 0.25, 0.6162], ["O", "2a", 0.75, 0.25, 0], ["S", "2c", 0.25, 0.25, 0.4034], ["S", "2c", 0.25, 0.25, 0.8174]], "relaxed_in": "r²SCAN", "starting_structure": "a guess, made by putting other elements into another crystal's structure, and relaxing or resizing it with learned potentials"}, "ground_state": {"method": "r²SCAN", "program": "dft", "energy_above_hull_meV_per_atom": 0, "band_gap_eV": 0.0, "magnetic_order": "ferromagnetic"}, "notes_on_the_results": {"notes": ["It is a half-metal in HSE06: the minority spin has a gap of 2.72 eV, with the Fermi level about 1.6 eV above the gap's lower edge.", "In r²SCAN it is a half-metal too.", "The remaining notes are on the crystal's structure and ground state.", "r²SCAN puts europium's filled 4f states too high, which often closes a gap, and then makes its magnetic order unreliable. In that functional the crystal's electrons nearly fill whole bands, so the real one may well be a semiconductor."]}, "run_times": {"this_property": ["HSE06 single point with band energies (10 atoms, 98 k-points, bands at 12 k-points, spin-polarised): 9.1 min on 16 vCPUs (AMD EPYC).", "PBEsol+U single point, with its SCF unconverged (10 atoms, 16 k-points, spin-polarised): 14 s on 4 vCPUs (AMD EPYC).", "PBEsol+U single point, 2 runs (10 atoms, 16 k-points, spin-polarised): 41 to 78 s each on 4 vCPUs (AMD EPYC).", "PBEsol+U search for the lowest filling of the orbitals (10 atoms, 16 k-points, spin-polarised, light settings): 94 s on 4 vCPUs (AMD EPYC).", "HSE06 single point with band energies, with its SCF unconverged, 2 runs (10 atoms, 98 k-points, bands at 12 k-points, spin-polarised): 99 s to 1.9 min each on 16 vCPUs.", "Together these used 3.6 vCPU-hours."]}}